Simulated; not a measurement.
{"property": "nucleation of a metal on a surface: a small cluster, flat against heaped", "metal": "Ir", "atoms": 2, "substrate": "bare monoclinic ZrO₂(-111)", "series": ["Ir clusters on bare monoclinic ZrO₂(-111), by the number of atoms", "Clusters of 2 atoms on bare monoclinic ZrO₂(-111), by the metal", "Clusters of 2 Ir atoms, by the substrate"], "slab": "The slab was cut from the bulk crystal, with 3 trilayers, of which the lowest is held. Its back is bare and relaxed. Its cell has 108 atoms.", "method": "Plane-wave PAW DFT, with a dipole correction, a 2×2 k-mesh and 0.03 eV of Gaussian smearing, from which the energies are extrapolated to none. r²SCAN+rVV10 (cutoff 570 eV) chose the structures. PBEsol (510 eV) and rev-vdW-DF2 (510 eV) relaxed those again wherever they give a value, with no wider search. All are on r²SCAN+rVV10's lattice. HSE06+D3(BJ) (510 eV) gives single points on r²SCAN+rVV10's structures. In the DFT code each final energy had a search for lower electronic states with collinear spins, which doesn't try every magnetic order. There is no spin–orbit, zero-point or thermal term, and no vibrations were calculated. The free atom is in each method's lowest state, which needn't be the real atom's.", "search": "The learned potentials PET-MAD-S v1.6.0 and PET-OMat-S v1.0.0 (with D3) and a third one relaxed 350 random, grown and altered starts, and any that split or came within 4.3 Å of its periodic image was dropped. r²SCAN+rVV10 at 450 eV on a 1×1 k-mesh shifted off Γ began to relax 19 of their low structures, and went on with 11, of which 4 had the full settings. A potential also chose some of the relaxations' steps, but every structure here ends on DFT's own forces (at most 0.06 eV/Å, or 0.08 in the other relaxed methods).", "definitions": "A cluster is heaped if an atom sits on top of others, or stands over 1.2 Å above one and clearly further from the slab, so an upright one counts. Any other is called flat, and can be tilted, puckered or even three-dimensional. Either may be a saddle. One under which a bond of the slab has parted counts apart, as reacted. Reactions, alloying and defects weren't searched for. But for their difference, the energies are of the lower of flat and heaped, and a positive binding is a gain.", "known_errors": "This method missed our own marks against measurements. In r²SCAN+rVV10, dimers' binding on metals had a median error of 47% (0.09 eV; always guessing the measured median gives 34%), too strong in 6 of 14, with the right sign in 10 of 11 changes over 0.1 eV. Lone atoms' binding, nearly all on metals, had a median error of 26% (0.53 eV; always guessing the measured median gives 15%), too strong in 21 of 26, with the right sign in 48 of 62 changes over 0.1 eV. Whether the flat cluster of six is the lower gave the observed wetting in 50 of 59 pairs, and wrongly said 'wets' in 9 and 'does not wet' in 0, while guessing that metals alone are wetted gets 50. No nitride, silica or passivated face was among these. A search of twice the effort from another seed, on 25 random pairs of this sort, ended over 0.1 eV lower for 8 of 129 structures and as much higher for 1 (by at most 1.2 eV, or 11% of that one's binding against free atoms). It found 6 forms that the first hadn't, and missed 3. With a denser mesh (and a metal one layer thicker) or a wider sheet, the binding per atom of 12 clusters of four against free atoms moved by at most 0.09 eV (2%). Heaped less flat moved by at most 0.11 eV (10% of its mean size), but for one case whose new search missed the lowest heap, by 2.0 eV.", "doubts": ["Some of these results are doubtful; see the notes after them."], "energies_eV": {"heaped less flat, for the whole cluster (positive if flat is lower)": {"r²SCAN+rVV10": 1.88, "PBEsol": 1.98, "rev-vdW-DF2": 1.74, "HSE06+D3(BJ)": 1.69}, "binding per atom, against lone adatoms": {"r²SCAN+rVV10": 1.11, "PBEsol": 1.08, "rev-vdW-DF2": 1.12, "HSE06+D3(BJ)": 1.03}, "binding of the last atom, against a lone adatom": {"r²SCAN+rVV10": 2.22, "PBEsol": 2.16, "rev-vdW-DF2": 2.24, "HSE06+D3(BJ)": 2.07}, "energy per atom over the bulk metal": {"r²SCAN+rVV10": 3.36, "PBEsol": 3.5, "rev-vdW-DF2": 3.31}, "binding per atom, against free atoms": {"r²SCAN+rVV10": 4.22, "PBEsol": 4.87, "rev-vdW-DF2": 4.39, "HSE06+D3(BJ)": 3.86}}, "agreement_on_the_sign": {"heaped less flat, for the whole cluster (positive if flat is lower)": "all 4 methods agree", "binding per atom, against lone adatoms": "all 4 methods agree"}, "changes_of_form": ["Of the heaped structures that r²SCAN+rVV10 followed, 3 became flat and 1 reacted with the surface. So the one that is given may be barely stable, or a saddle."], "reacted_over_the_lowest_intact_in_r²SCAN+rVV10_eV": -0.18, "structures_in_r²SCAN+rVV10": {"surface_cell_ang": [[11.97, 0.0], [-4.98, 11.11]], "flat": {"shape": "a line", "raised_atoms": 0, "distances_between_neighbours_ang": [2.34], "each_atom's_nearest_in_the_slab_ang": ["O 2.06", "O 2.05, O 2.15"], "heights_over_the_clean_slab's_highest_atom_but_H_ang": [0.96, 0.6], "largest_move_of_a_slab_atom_but_H_ang": 0.34, "bader_charge_e": -0.07, "atoms'_Hirshfeld_moments_muB": [0.6, 1.2], "moment_of_the_cell_muB": 2.0, "highest_filled_and_lowest_empty_level_on_the_mesh_from_the_vacuum_eV": [-5.33, -4.12], "binding_within_the_cluster_lifted_off_and_frozen_eV": 3.86, "binding_of_that_frozen_cluster_to_the_slab_eV": 4.59, "distance_to_its_periodic_image_ang": 10.1, "atoms_from_its_middle_ang": ["Ir 0.85 -0.79 0.18", "Ir -0.85 0.79 -0.18"], "nearest_slab_atoms_ang": ["O -1.24 2.73 -0.69", "O 1.86 -1.98 -1.16", "O -1.39 0.52 -2.24", "Zr -0.17 -1.40 -2.14", "Zr 0.05 2.11 -2.34", "Zr 2.94 0.17 -1.60", "Zr -3.38 -0.16 -1.92", "O 1.86 2.12 -1.29", "O 1.10 0.17 -2.91"]}, "heaped": {"shape": "a line", "raised_atoms": 1, "distances_between_neighbours_ang": [2.26], "each_atom's_nearest_in_the_slab_ang": ["O 4.01", "O 2.11, O 2.14"], "heights_over_the_clean_slab's_highest_atom_but_H_ang": [2.78, 0.65], "largest_move_of_a_slab_atom_but_H_ang": 0.17, "bader_charge_e": -0.01, "atoms'_Hirshfeld_moments_muB": [1.7, 0.3], "moment_of_the_cell_muB": 2.0, "highest_filled_and_lowest_empty_level_on_the_mesh_from_the_vacuum_eV": [-5.02, -4.19], "binding_within_the_cluster_lifted_off_and_frozen_eV": 4.02, "binding_of_that_frozen_cluster_to_the_slab_eV": 2.54, "distance_to_its_periodic_image_ang": 11.6, "atoms_from_its_middle_ang": ["Ir 0.29 0.26 1.06", "Ir -0.29 -0.26 -1.06"], "nearest_slab_atoms_ang": ["O -0.31 0.65 -2.96", "O -1.00 -1.63 -2.55", "Zr 1.03 -1.19 -3.12", "Zr -2.38 0.12 -2.85"]}, "reacted": {"shape": "a line", "distances_between_neighbours_ang": [2.25], "each_atom's_nearest_in_the_slab_ang": ["O 1.83", "O 2.01"], "heights_over_the_clean_slab's_highest_atom_but_H_ang": [1.14, 0.38], "slab_bonds_parted": {"O–Zr": 2}, "largest_move_of_a_slab_atom_but_H_ang": 2.86, "bader_charge_e": -0.16, "atoms'_Hirshfeld_moments_muB": [0.0, 0.0], "moment_of_the_cell_muB": 0.0, "highest_filled_and_lowest_empty_level_on_the_mesh_from_the_vacuum_eV": [-5.61, -4.1], "distance_to_its_periodic_image_ang": 10.0, "atoms_from_its_middle_ang": ["Ir -1.01 0.30 0.38", "Ir 1.01 -0.30 -0.38"], "nearest_slab_atoms_ang": ["O -2.75 0.72 0.01", "O 2.55 0.93 -0.72", "O 2.40 -1.63 -1.69", "Zr 0.87 1.97 -1.67", "Zr 0.28 -2.38 -1.85", "Zr -2.38 0.35 -1.99", "Zr 3.57 0.06 -2.29", "O 1.83 1.03 -3.23"]}}, "states_in_HSE06+D3(BJ)": {"flat": {"moment_of_the_cell_muB": 2.0, "highest_filled_and_lowest_empty_level_on_the_mesh_from_the_vacuum_eV": [-5.69, -3.59]}, "heaped": {"moment_of_the_cell_muB": 2.0, "highest_filled_and_lowest_empty_level_on_the_mesh_from_the_vacuum_eV": [-5.44, -3.64]}, "clean slab": {"band_edges_from_the_vacuum_on_a_2x2_mesh_through_Gamma_eV": [-7.54, -2.34]}, "D3's_part_of_heaped_less_flat_which_can_jump_with_coordination_eV": 0.21}, "lone_adatom": {"binding_against_the_free_atom_eV": {"r²SCAN+rVV10": 3.11, "PBEsol": 3.8, "rev-vdW-DF2": 3.27, "HSE06+D3(BJ)": 2.83}, "in_r²SCAN+rVV10": {"each_atom's_nearest_in_the_slab_ang": ["O 2.07, O 2.21, O 2.25"], "heights_over_the_clean_slab's_highest_atom_but_H_ang": [0.27], "largest_move_of_a_slab_atom_but_H_ang": 0.85, "bader_charge_e": 0.01, "atoms'_Hirshfeld_moments_muB": [0.9], "moment_of_the_cell_muB": 1.0, "highest_filled_and_lowest_empty_level_on_the_mesh_from_the_vacuum_eV": [-4.93, -3.0]}}, "free_atom's_unpaired_electrons": {"r²SCAN+rVV10": 3.0, "PBEsol": 3.0, "rev-vdW-DF2": 3.0, "HSE06+D3(BJ)": 3.0}, "bulk_metal_cohesive_energy_eV": {"r²SCAN+rVV10": 7.58, "PBEsol": 8.38, "rev-vdW-DF2": 7.71}, "clean_slab_in_r²SCAN+rVV10": {"band_edges_from_the_vacuum_on_a_2x2_mesh_through_Gamma_eV": [-6.85, -2.73]}, "notes_on_the_results": {"doubts": ["With 1 and 2 Ir a reacted structure lies lower in r²SCAN+rVV10, so the intact ones that the energies use are only metastable."]}, "run_times": ["relaxations with a learned potential, and not DFT, 5 runs (109 to 110 atoms): 1 to 15 s each on one shared H100.", "search for a cluster's structures on the learned potential PET-MAD-S v1.6.0, 2 runs (109 to 110 atoms): 338 to 695 s each on 8 vCPUs (AMD EPYC).", "search for a cluster's structures on the learned potential PET-OMat-S v1.0.0, 2 runs (109 to 110 atoms): 158 to 562 s each on 8 vCPUs (AMD EPYC, Intel Xeon).", "r²SCAN+rVV10 points of a first look at a cluster, in the DFT code, 15 runs (109 to 110 atoms): 195 to 968 s each on 8 vCPUs (AMD EPYC, AMD EPYC 9755, Intel Xeon).", "r²SCAN+rVV10 points of a first look at a cluster (first steps chosen on PET-MAD-S v1.6.0, corrected to them), in the DFT code, 9 runs (109 to 110 atoms): 247 to 1,732 s each on 8 vCPUs (AMD EPYC, AMD EPYC 9755, Intel Xeon).", "r²SCAN+rVV10 points of a first look at a cluster (first steps chosen on PET-OMat-S v1.0.0, corrected to them), in the DFT code, 7 runs (109 to 110 atoms): 377 to 668 s each on 8 vCPUs (AMD EPYC, AMD EPYC 9755, Intel Xeon).", "r²SCAN+rVV10 points that relax a cluster, in the DFT code, 7 runs (109 to 110 atoms): 97 to 510 s each on 8 vCPUs (AMD EPYC, Intel Xeon).", "r²SCAN+rVV10 points that relax a cluster (first steps chosen on PET-MAD-S v1.6.0, corrected to them), in the DFT code, 7 runs (109 to 110 atoms): 234 to 1,878 s each on 8 vCPUs (AMD EPYC, AMD EPYC 9755, Intel Xeon).", "r²SCAN+rVV10 points that relax a cluster (first steps chosen on PET-OMat-S v1.0.0, corrected to them), in the DFT code, 2 runs (110 atoms): 1,084 to 3,323 s each on 8 vCPUs (AMD EPYC, Intel Xeon).", "r²SCAN+rVV10 points that relax a cluster, with the search for lower states, in the DFT code, 2 runs (110 atoms): 2,065 to 2,149 s each on 16 vCPUs (Intel Xeon).", "r²SCAN+rVV10 points that relax a cluster, with the search for lower states (first steps chosen on PET-MAD-S v1.6.0, corrected to them), in the DFT code, 4 runs (109 to 110 atoms): 603 to 2,152 s each on 16 vCPUs (AMD EPYC, AMD EPYC 9755, Intel Xeon).", "PBEsol points that relax a cluster, with the search for lower states, in the DFT code (110 atoms): 713 s on 16 vCPUs (Intel Xeon).", "rev-vdW-DF2 points that relax a cluster, with the search for lower states, in the DFT code (110 atoms): 1,293 s on 16 vCPUs (Intel Xeon).", "HSE06+D3(BJ) single point of a cluster on its slab, with the search for lower states, in the DFT code, 3 runs (109 to 110 atoms): 62 to 298 s each on one H100.", "r²SCAN+rVV10 single points of a cluster lifted off its slab, with the search for lower states, in the DFT code, 2 runs (2 atoms): 200 to 459 s each on 8 vCPUs (AMD EPYC 9755, Intel Xeon).", "PBEsol points that relax a cluster, with the search for lower states (first steps chosen on PET-MAD-S v1.6.0, corrected to them), in the DFT code, 2 runs (109 to 110 atoms): 447 to 501 s each on 16 vCPUs (Intel Xeon).", "rev-vdW-DF2 points that relax a cluster, with the search for lower states (first steps chosen on PET-MAD-S v1.6.0, corrected to them), in the DFT code, 2 runs (109 to 110 atoms): 522 to 1,406 s each on 16 vCPUs (Intel Xeon, Intel Xeon 6975P-C).", "r²SCAN+rVV10 relaxation of a clean slab (108 atoms): 645 s on 16 vCPUs (Intel Xeon).", "test of whether clusters break a slab's bonds, on the learned potential PET-MAD-S v1.6.0 (112 atoms): 349 s on 4 vCPUs (AMD EPYC).", "test of whether clusters break a slab's bonds, on the learned potential PET-OMat-S v1.0.0 (112 atoms): 268 s on 4 vCPUs (AMD EPYC).", "drawing of a cluster's random starts, 14 runs (109 to 114 atoms): 3 to 4 s each on 4 vCPUs (AMD EPYC, Intel Xeon).", "PBEsol relaxation of a clean slab, 2 runs (108 atoms): 99 to 206 s each on 16 vCPUs (Intel Xeon).", "rev-vdW-DF2 relaxation of a clean slab, 2 runs (108 atoms): 133 to 231 s each on 16 vCPUs (Intel Xeon).", "r²SCAN+rVV10 single point of a clean slab, with the search for lower states, in the DFT code (108 atoms): 522 s on 16 vCPUs (AMD EPYC 9755).", "r²SCAN+rVV10 states of a free atom in the DFT code (1 atoms): 242 s on 8 vCPUs (AMD EPYC).", "r²SCAN+rVV10 relaxation of a bulk metal in the DFT code (1 atoms): 12 s on 8 vCPUs (AMD EPYC).", "r²SCAN+rVV10 single point of a clean slab, for its band edges, in the DFT code (108 atoms): 24 s on 32 vCPUs (Intel Xeon).", "PBEsol single point of a clean slab, with the search for lower states, in the DFT code (108 atoms): 89 s on 16 vCPUs (AMD EPYC).", "PBEsol states of a free atom in the DFT code (1 atoms): 33 s on 8 vCPUs (AMD EPYC).", "PBEsol relaxation of a bulk metal in the DFT code (1 atoms): 8 s on 8 vCPUs (AMD EPYC).", "rev-vdW-DF2 single point of a clean slab, with the search for lower states, in the DFT code (108 atoms): 103 s on 16 vCPUs (AMD EPYC).", "rev-vdW-DF2 states of a free atom in the DFT code (1 atoms): 81 s on 8 vCPUs (AMD EPYC).", "rev-vdW-DF2 relaxation of a bulk metal in the DFT code (1 atoms): 10 s on 8 vCPUs (AMD EPYC).", "HSE06+D3(BJ) single point of a clean slab, with the search for lower states, in the DFT code (108 atoms): 2,387 s on 32 vCPUs (AMD EPYC 9755).", "HSE06+D3(BJ) states of a free atom in the DFT code (1 atoms): 86 s on 8 vCPUs (AMD EPYC).", "HSE06+D3(BJ) single point of a clean slab, for its band edges, in the DFT code (108 atoms): 110 s on 32 vCPUs (Intel Xeon)."]}